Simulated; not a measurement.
{"formula": "BaCaAs", "space_group": "I4/mmm", "property": "relaxed structure and formation energy", "method": {"name": "r²SCAN+rVV10", "program": "dft", "known_error": "On compounds with a large volume per atom in our tests, it missed measured formation enthalpies by 0.06 eV per atom and volumes by 1.7% on average. Its competing phases and elements may have used one too. Put on one zero, their energies agreed within 0.13 meV per atom in nine of ten, but about one magnetic run in fifty ended in another state."}, "notes": ["A learned potential took the relaxation's first steps, and DFT finished it. No distortion of lower symmetry was looked for, except any that an order of spins or orbitals brings, so the crystal may be unstable against one.", "The hull is built from a list of measured and predicted phases of these elements, in the same method. Most of those were relaxed by a learned potential and then loosely by DFT, which in a few left the potential's cell as it was.", "The states at the Fermi level are averaged over about 0.1 eV.", "The formation energy is relative to bcc Ba, fcc Ca and grey As.", "Our list of phases has no other structure of this formula, so none was compared."], "structure": {"cell": {"a": 4.742, "c": 17.099}, "sites": [["Ba", "4e", 0, 0, 0.1775], ["Ca", "4c", 0, 0.5, 0], ["As", "4e", 0, 0, 0.3772]], "relaxed_in": "r²SCAN+rVV10", "before_relaxation": {"source": "a guess, made by putting other elements into another crystal's structure, and relaxing or resizing it with learned potentials", "space_group": "I4/mmm", "cell": {"a": 4.755, "c": 17.21}, "sites": [["Ba", "4e", 0, 0, 0.1766], ["Ca", "4c", 0, 0.5, 0], ["As", "4e", 0, 0, 0.3771]]}}, "values": {"formation_energy_eV_per_atom": -1.177, "energy_above_hull_meV_per_atom": 2, "cohesive_energy_eV_per_atom": 3.68, "band_gap_eV": 0.0, "states_at_fermi_level_per_eV_per_atom": 0.23, "unenhanced_sommerfeld_coefficient_mJ_per_K2_per_mol_of_atoms": 0.53, "density_g_per_cm3": 4.36, "volume_Å3_per_atom": 32.05, "magnetic_order": "none", "dimensions_of_bonding": 3, "is_polar": false, "nearest_neighbours_Å": {"Ca–As": 3.17, "Ba–As": 3.41}, "neighbours": {"Ba": "5 As (1 at 3.41 and 4 at 3.48 Å) [BaAs₅ square pyramid]", "Ca": "4 As at 3.17 Å [CaAs₄ square, angles 83 to 97°]", "As": "4 Ca at 3.17 Å and 5 Ba (1 at 3.41 and 4 at 3.48 Å)"}, "shortest_distances_of_other_pairs_Å": {"Ca–Ca": 3.35, "Ba–Ca": 3.85}, "lowest_mixture_of_other_formulas": [{"formula": "BaCa2As2", "space_group": "P-3m1", "share_of_atoms": 0.833, "formation_energy_eV_per_atom": -1.415, "structure_is_by_analogy": true}, {"formula": "Ba", "share_of_atoms": 0.167}], "energy_above_that_mixture_meV_per_atom": 2}, "notes_on_the_results": {"notes": ["Through its 5 As, Ba shares edges with 8 Ba and 4 Ca, and corners with 4 Ba (Ba–As–Ba 149°) and 12 Ca. Through its 4 As, Ca shares edges with 4 Ba and 6 Ca, and corners with 12 Ba.", "The relaxed crystal is itself among the listed phases, one built by analogy with a form of BaCaBi.", "No moments survive from a start with parallel spins.", "It has no gap, as the valence and conduction bands overlap, by at least 0.67 eV."]}, "run_times": {"relaxation_and_ground_state": ["The learned potential PET-MAD, first guess at the structure, which DFT may not use (6 atoms): 13 s on 4 vCPUs (AMD EPYC).", "r²SCAN+rVV10 single point, 4 runs (6 atoms): from 9 s (243 k-points, light settings) to 13 s (512 k-points) on 4 vCPUs (AMD EPYC), summing to 44 s.", "r²SCAN+rVV10 relaxation (6 atoms, 243 k-points, 5 steps): 9 s on 16 vCPUs (AMD EPYC).", "r²SCAN+rVV10 single point with band energies, 2 runs (6 atoms, 243 k-points): 9 s (bands at 127 k-points) and 14 s (bands at 352 k-points) on 16 vCPUs (AMD EPYC).", "r²SCAN+rVV10 single point with band energies (6 atoms, 243 k-points, bands at 7 k-points): 8 s on 4 vCPUs (AMD EPYC).", "Together these used 13 vCPU-minutes."]}}